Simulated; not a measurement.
{"series": "Ordered monolayers: R–COOH → RCOO* + ½ H₂; bare RuAl(110); 3.19 molecules per nm²", "what_changes": "the tail", "about": "These values are gathered from the members' own records, and the series may have further members that aren't given here. A pair of members is compared in the methods that have both. The methods disagree on it if two put it in opposite orders, each by more than any stated margin, and it's otherwise too close to tell if one is within that margin. Signs are counted likewise. A percentage is null where the mean size is within the margin. Agreement between methods doesn't show that they're right.", "quantities": [{"quantity": "the energy of the equation, per molecule, in eV", "methods_and_checks": ["Plane-wave PAW DFT in VASP 6.6.1, at 0 K with no vibrations. rev-vdW-DF2 relaxed the structures, and r²SCAN+rVV10, optB88-vdW and BEEF-vdW are single points on those. These calculations missed our marks against measured monolayers, as their changes of work function are off by 69 to 87%, mostly too negative, and their energies are unchecked. A second, harder search of 55 random layers found a packing over 0.1 eV lower for 3 of them, by up to 0.3 eV (16%). It moved their changes of work function, which depend strongly on the packing, by about 0.14 eV (12%) on average, and by up to 1.6 eV."], "members": [{"member": "R = ethyl", "rev-vdW-DF2": -1.44, "r²SCAN+rVV10": -1.5, "optB88-vdW": -1.56, "BEEF-vdW": -1.13}, {"member": "R = butyl", "rev-vdW-DF2": -1.65, "r²SCAN+rVV10": -1.7, "optB88-vdW": -1.88, "BEEF-vdW": -1.34}, {"member": "R = 1H,1H,2H,2H-perfluorohexyl", "rev-vdW-DF2": -1.7, "r²SCAN+rVV10": -1.84, "optB88-vdW": -2.01, "BEEF-vdW": -1.52}, {"member": "R = pentafluorophenyl", "rev-vdW-DF2": -1.76, "r²SCAN+rVV10": -1.87, "optB88-vdW": -2.01, "BEEF-vdW": -1.5}, {"member": "R = phenyl", "note": "A carboxylate has bent over, and binds through its carbon too, with two single C–O bonds. Its dipole is unlike the upright form's. A ring has leant over, and binds the metal through its own carbons, so its values are unlike an upright layer's, which in BEEF-vdW is often the lower.", "rev-vdW-DF2": -1.82, "r²SCAN+rVV10": -1.95, "optB88-vdW": -1.83, "BEEF-vdW": -1.0}, {"member": "R = benzyl", "note": "A ring has leant over, and binds the metal through its own carbons, so its values are unlike an upright layer's, which in BEEF-vdW is often the lower.", "rev-vdW-DF2": -2.08, "r²SCAN+rVV10": -2.2, "optB88-vdW": -2.19, "BEEF-vdW": -1.26}, {"member": "R = octyl", "rev-vdW-DF2": -1.84, "r²SCAN+rVV10": -1.88, "optB88-vdW": -2.19, "BEEF-vdW": -1.57}, {"member": "R = 1H,1H,2H,2H-perfluorodecyl", "rev-vdW-DF2": -1.94, "r²SCAN+rVV10": -2.13, "optB88-vdW": -2.46, "BEEF-vdW": -1.9}, {"member": "R = 11-aminoundecyl", "rev-vdW-DF2": -2.2, "r²SCAN+rVV10": -2.28, "optB88-vdW": -2.67, "BEEF-vdW": -1.74}, {"member": "R = 11-hydroxyundecyl", "rev-vdW-DF2": -2.17, "r²SCAN+rVV10": -2.26, "optB88-vdW": -2.64, "BEEF-vdW": -1.71}, {"member": "R = undec-10-enyl", "rev-vdW-DF2": -2.05, "r²SCAN+rVV10": -2.14, "optB88-vdW": -2.47, "BEEF-vdW": -1.66}, {"member": "R = undecyl", "rev-vdW-DF2": -2.09, "r²SCAN+rVV10": -2.17, "optB88-vdW": -2.53, "BEEF-vdW": -1.69}, {"member": "R = 12,12,12-trifluorododecyl", "rev-vdW-DF2": -2.23, "r²SCAN+rVV10": -2.32, "optB88-vdW": -2.74, "BEEF-vdW": -1.83}, {"member": "R = biphenyl-4-yl", "note": "A carboxylate has bent over, and binds through its carbon too. Its dipole is unlike the upright form's.", "rev-vdW-DF2": -1.87, "r²SCAN+rVV10": -1.95, "optB88-vdW": -2.18, "BEEF-vdW": -1.33}, {"member": "R = dodecyl", "rev-vdW-DF2": -2.2, "r²SCAN+rVV10": -2.25, "optB88-vdW": -2.67, "BEEF-vdW": -1.8}, {"member": "R = octadecyl", "rev-vdW-DF2": -2.73, "r²SCAN+rVV10": -2.81, "optB88-vdW": -3.42, "BEEF-vdW": -2.13}], "agreement": {"margin": 0.1, "all methods": {"on_each_member's_sign": {"agree": 16, "disagree": 0}, "on_each_pair's_order": {"agree": 74, "disagree": 13, "too_close_to_tell": 33}}, "r²SCAN+rVV10 against rev-vdW-DF2": {"on_each_member's_sign": {"agree": 16, "disagree": 0}, "on_each_pair's_order": {"agree": 92, "disagree": 0, "too_close_to_tell": 28}, "mean_difference": -0.0925, "mean_absolute_difference_as_percent_of_the_mean_size": 4.7, "mean_absolute_difference_in_changes_between_members_as_percent_of_their_mean_size": 12.6}, "optB88-vdW against rev-vdW-DF2": {"on_each_member's_sign": {"agree": 16, "disagree": 0}, "on_each_pair's_order": {"agree": 93, "disagree": 2, "too_close_to_tell": 25}, "mean_difference": -0.355, "mean_absolute_difference_as_percent_of_the_mean_size": 17.9, "mean_absolute_difference_in_changes_between_members_as_percent_of_their_mean_size": 60.8}, "BEEF-vdW against rev-vdW-DF2": {"on_each_member's_sign": {"agree": 16, "disagree": 0}, "on_each_pair's_order": {"agree": 77, "disagree": 13, "too_close_to_tell": 30}, "mean_difference": 0.416, "mean_absolute_difference_as_percent_of_the_mean_size": 21.0, "mean_absolute_difference_in_changes_between_members_as_percent_of_their_mean_size": 68.7}}}, {"quantity": "the change of work function, in eV", "methods_and_checks": ["Plane-wave PAW DFT in VASP 6.6.1, at 0 K with no vibrations. rev-vdW-DF2 relaxed the structures, and r²SCAN+rVV10, optB88-vdW and BEEF-vdW are single points on those. These calculations missed our marks against measured monolayers, as their changes of work function are off by 69 to 87%, mostly too negative, and their energies are unchecked. A second, harder search of 55 random layers found a packing over 0.1 eV lower for 3 of them, by up to 0.3 eV (16%). It moved their changes of work function, which depend strongly on the packing, by about 0.14 eV (12%) on average, and by up to 1.6 eV."], "members": [{"member": "R = ethyl", "rev-vdW-DF2": -1.06, "r²SCAN+rVV10": -1.05, "optB88-vdW": -1.01, "BEEF-vdW": -0.91}, {"member": "R = butyl", "rev-vdW-DF2": -1.15, "r²SCAN+rVV10": -1.2, "optB88-vdW": -1.13, "BEEF-vdW": -1.05}, {"member": "R = 1H,1H,2H,2H-perfluorohexyl", "rev-vdW-DF2": 0.82, "r²SCAN+rVV10": 0.83, "optB88-vdW": 0.88, "BEEF-vdW": 0.98}, {"member": "R = pentafluorophenyl", "rev-vdW-DF2": 0.24, "r²SCAN+rVV10": 0.19, "optB88-vdW": 0.3, "BEEF-vdW": 0.39}, {"member": "R = phenyl", "note": "A carboxylate has bent over, and binds through its carbon too, with two single C–O bonds. Its dipole is unlike the upright form's. A ring has leant over, and binds the metal through its own carbons, so its values are unlike an upright layer's, which in BEEF-vdW is often the lower.", "rev-vdW-DF2": -1.14, "r²SCAN+rVV10": -1.17, "optB88-vdW": -1.09, "BEEF-vdW": -1.01}, {"member": "R = benzyl", "note": "A ring has leant over, and binds the metal through its own carbons, so its values are unlike an upright layer's, which in BEEF-vdW is often the lower.", "rev-vdW-DF2": -1.15, "r²SCAN+rVV10": -1.17, "optB88-vdW": -1.11, "BEEF-vdW": -1.03}, {"member": "R = octyl", "rev-vdW-DF2": -1.28, "r²SCAN+rVV10": -1.33, "optB88-vdW": -1.24, "BEEF-vdW": -1.18}, {"member": "R = 1H,1H,2H,2H-perfluorodecyl", "rev-vdW-DF2": 0.89, "r²SCAN+rVV10": 0.9, "optB88-vdW": 0.94, "BEEF-vdW": 1.05}, {"member": "R = 11-aminoundecyl", "rev-vdW-DF2": -1.85, "r²SCAN+rVV10": -1.88, "optB88-vdW": -1.81, "BEEF-vdW": -1.71}, {"member": "R = 11-hydroxyundecyl", "rev-vdW-DF2": -1.1, "r²SCAN+rVV10": -1.12, "optB88-vdW": -1.06, "BEEF-vdW": -0.98}, {"member": "R = undec-10-enyl", "rev-vdW-DF2": -0.81, "r²SCAN+rVV10": -0.81, "optB88-vdW": -0.77, "BEEF-vdW": -0.68}, {"member": "R = undecyl", "rev-vdW-DF2": -1.16, "r²SCAN+rVV10": -1.22, "optB88-vdW": -1.13, "BEEF-vdW": -1.06}, {"member": "R = 12,12,12-trifluorododecyl", "rev-vdW-DF2": -0.44, "r²SCAN+rVV10": -0.45, "optB88-vdW": -0.4, "BEEF-vdW": -0.33}, {"member": "R = biphenyl-4-yl", "note": "A carboxylate has bent over, and binds through its carbon too. Its dipole is unlike the upright form's.", "rev-vdW-DF2": -0.99, "r²SCAN+rVV10": -1.04, "optB88-vdW": -0.95, "BEEF-vdW": -0.89}, {"member": "R = dodecyl", "rev-vdW-DF2": -1.08, "r²SCAN+rVV10": -1.1, "optB88-vdW": -1.04, "BEEF-vdW": -0.97}, {"member": "R = octadecyl", "rev-vdW-DF2": -1.07, "r²SCAN+rVV10": -1.09, "optB88-vdW": -1.03, "BEEF-vdW": -0.96}], "agreement": {"margin": 0.3, "all methods": {"on_each_member's_sign": {"agree": 15, "disagree": 0, "too_close_to_tell": 1}, "on_each_pair's_order": {"agree": 69, "disagree": 0, "too_close_to_tell": 51}}, "r²SCAN+rVV10 against rev-vdW-DF2": {"on_each_member's_sign": {"agree": 15, "disagree": 0, "too_close_to_tell": 1}, "on_each_pair's_order": {"agree": 69, "disagree": 0, "too_close_to_tell": 51}, "mean_difference": -0.0238, "mean_absolute_difference_as_percent_of_the_mean_size": 2.7, "mean_absolute_difference_in_changes_between_members_as_percent_of_their_mean_size": 3.5}, "optB88-vdW against rev-vdW-DF2": {"on_each_member's_sign": {"agree": 15, "disagree": 0, "too_close_to_tell": 1}, "on_each_pair's_order": {"agree": 69, "disagree": 0, "too_close_to_tell": 51}, "mean_difference": 0.0425, "mean_absolute_difference_as_percent_of_the_mean_size": 4.2, "mean_absolute_difference_in_changes_between_members_as_percent_of_their_mean_size": 1.3}, "BEEF-vdW against rev-vdW-DF2": {"on_each_member's_sign": {"agree": 15, "disagree": 0, "too_close_to_tell": 1}, "on_each_pair's_order": {"agree": 69, "disagree": 0, "too_close_to_tell": 51}, "mean_difference": 0.124, "mean_absolute_difference_as_percent_of_the_mean_size": 12.3, "mean_absolute_difference_in_changes_between_members_as_percent_of_their_mean_size": 3.3}}}]}